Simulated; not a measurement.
{"series": "The size of O on a site of C in crystals with a gap, at the charge 0", "what_changes": "the host", "about": "These values are gathered from the members' own records, and the series may have further members that aren't given here. A pair of members is compared in the methods that have both. The methods disagree on it if two put it in opposite orders, each by more than any stated margin, and it's otherwise too close to tell if one is within that margin. Signs are counted likewise. A percentage is null where the mean size is within the margin. Agreement between methods doesn't show that they're right.", "quantities": [{"quantity": "the relaxation volume, in Å³", "methods_and_checks": ["Plane-wave PAW DFT, from supercells' stresses, with each method on its own lattice. Against measurements, and as a share of their mean size, HSE06 missed the volumes of 12 dopants in Si, Ge, GaAs and diamond by 20% on average, the pressure shifts of 16 levels in Si, Ge, GaAs and InP by 19%, and the traceless dipoles of 6 defects in Si and diamond by 26%, with every clear sign right. Most of those levels' shifts are largely the band's own. No other host was checked, and so no oxide or nitride."], "members": [{"member": "3C-SiC", "HSE06": 0.5, "DD-r²SCAN": 0.8, "r²SCAN": 0.7}, {"member": "4H-SiC", "HSE06": 2.5, "DD-r²SCAN": 2.6, "r²SCAN": 2.8}, {"member": "diamond", "HSE06": 4.2, "DD-r²SCAN": 4.2, "r²SCAN": 4.3}], "agreement": {"margin": 0.7, "all methods": {"on_each_member's_sign": {"agree": 2, "disagree": 0, "too_close_to_tell": 1}, "on_each_pair's_order": {"agree": 3, "disagree": 0}}, "DD-r²SCAN against HSE06": {"on_each_member's_sign": {"agree": 2, "disagree": 0, "too_close_to_tell": 1}, "on_each_pair's_order": {"agree": 3, "disagree": 0}, "mean_difference": 0.133, "mean_absolute_difference_as_percent_of_the_mean_size": 5.6, "mean_absolute_difference_in_changes_between_members_as_percent_of_their_mean_size": 8.1}, "r²SCAN against HSE06": {"on_each_member's_sign": {"agree": 2, "disagree": 0, "too_close_to_tell": 1}, "on_each_pair's_order": {"agree": 3, "disagree": 0}, "mean_difference": 0.2, "mean_absolute_difference_as_percent_of_the_mean_size": 8.3, "mean_absolute_difference_in_changes_between_members_as_percent_of_their_mean_size": 5.4}}}]}